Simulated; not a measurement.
{"material": "P4/ncc Sr₃SiO₅(110) on R3m MoS₂(0001)", "family": "junctions of semiconductors and insulators", "design": {"substrate": "MoS2 R3m", "film": "Sr3SiO5", "fit": 1}, "method": "One abrupt interface between two stoichiometric slabs in vacuum, at 0 K, with the film strained to the substrate. Indices are on the axes of each space group's standard setting. Each crystal was relaxed beforehand in r²SCAN+rVV10 in VASP. The learned potential PET-MAD ranked its faces and endings, and with D3 chose the arrangement, and but for magnetic metals and some other magnets set the film's thinning and inner displacements and each slab's far face, which DFT holds as they are. r²SCAN+rVV10 in our DFT code (PAW, 480 eV, dipole correction) relaxed up to 6 Å on each side of the interface, and the same atoms of each slab alone, for up to three pairs of endings. The values are those of the pair with the highest work of separation less the cost of its two cuts, which is the potential's less what the bare slabs gain in DFT. Band edges are those of the unstrained bulk crystals in HSE06, plus any spin–orbit shift from r²SCAN in VASP, lined up by the atoms' potentials in each slab's middle, and followed to the interface along any field there.", "check_against_measurements": {"summary": "The valence offsets were compared with published measurements on 103 pairs, whatever face was measured, and the conduction offsets on 40, many of them derived from measured gaps. They were 0.91 and 0.93 eV off (root mean square). Half of the valence offsets were within 0.38 eV, but 19 missed by over 1 eV, and the worst by 3.9 eV. Sorted afterwards, those with a face that is said to be made neutral by a partly filled plane, or with a warning of a field, did no better than predicting no change, and those with a gap of over 6 eV were about 1.2 eV off. The work and the dipole are unchecked. About a fifth of the library was added after this comparison: most of its magnets, ordered alloys and semimetals, every crystal of over 24 atoms, and those with Pr, Nd or a noble gas.", "properties": {"valence offset": {"bar": "missed, with a mean error in a change of 0.92 eV, against a bar of 0.35 and 1.76 for predicting no change", "least_change_taken_as_resolved": "0.95 eV"}, "conduction offset": {"bar": "missed, with a mean error in a change of 0.70 eV, against a bar of 0.35 and 1.42 for predicting no change", "least_change_taken_as_resolved": "0.95 eV"}}}, "known_limit": "Our DFT code often warns that a k-mesh, which is shifted off Γ, lacks the crystal's symmetry. For 107 bulk crystals with that warning, the HSE06 gaps were within 0.1 eV of VASP's. Its effect on the slabs is untested.", "warnings": ["Only those faces of Sr₃SiO₅ that have small cells were tried, so it may have one of lower energy.", "Nothing tests how far the two crystals would react in time, or whether this interface could be grown. Other faces, endings or oxygen contents can give very different values."], "caution": "Some of these results are doubtful; see the notes after them.", "substrate": {"formula": "MoS2", "space_group": "R3m", "lattice_lengths_A": [3.178, 3.178, 18.608], "face": "(0001)", "cells_in_the_ending": 1, "outer_planes_before_relaxing": "S, Mo at 1.6 Å", "on_the_relaxed_bare_face": "each element's outermost atom lies at a depth of 0.0 Å for S and 1.6 Å for Mo", "hse06_gap_eV": 1.41, "r2scan_rvv10_gap_without_spin_orbit_coupling_eV": 1.02, "spin_orbit_coupling_included": true, "bare_ionisation_energy_eV": 5.74, "bare_electron_affinity_eV": 4.33}, "film": {"formula": "Sr3SiO5", "space_group": "P4/ncc", "lattice_lengths_A": [6.902, 6.902, 10.787], "face": "(110)", "cells_in_the_ending": 1, "outer_planes_before_relaxing": "Sr₂O₂, Sr₂ at 0.6 Å, O₄ at 1.2 Å, Sr₄Si₄O₄ at 2.4 Å (the cut goes through a plane of Sr₄O₄, and leaves it partly filled, with Sr₂O₂)", "on_the_relaxed_bare_face": "each element's outermost atom lies at a depth of 0.0 Å for O, 0.2 Å for Sr and 2.3 Å for Si", "note": "The lattice lengths are the unstrained crystal's, and the bare levels the strained film's.", "hse06_gap_eV": 5.61, "r2scan_rvv10_gap_without_spin_orbit_coupling_eV": 4.64, "spin_orbit_coupling_included": true, "bare_ionisation_energy_eV": 4.79, "bare_electron_affinity_eV": -0.82}, "fit": "1 cell of Sr₃SiO₅(110) on 12 of MoS₂(0001), with [1-10] along [2-1-10], in 104.9 Å² and 288 atoms; the film is strained by +2.0% and −2.4% in the plane and −0.2% along its normal", "values": {"valence_offset_eV": 0.09, "conduction_offset_eV": 4.3, "work_of_separation_J_per_m2": 0.39, "shortest_distance_across_A": 2.83, "interface_dipole_eV": -0.85, "alignment": "between types I and II, as the two valence edges are nearly level"}, "standard_errors": {"work_of_separation_J_per_m2": 0.02, "valence_offset_eV": 0.18, "conduction_offset_eV": 0.18, "interface_dipole_eV": 0.24, "shortest_distance_across_A": 0.05}, "definitions": {"valence_offset_eV": "The film's valence edge less the substrate's.", "conduction_offset_eV": "The film's conduction edge less the substrate's.", "work_of_separation_J_per_m2": "The energy to part the interface into two relaxed slabs, with the film still strained.", "shortest_distance_across_A": "The shortest distance between an atom of the substrate and one of the film.", "interface_dipole_eV": "How far joining raises the film's levels against the substrate's, from where a common vacuum level puts them.", "standard_errors": "Rough allowances for tied endings, a field in a slab, charge in r²SCAN's bands or a semimetal's gap on the k-mesh. They aren't statistical, and leave out the method's own error."}, "search": ["the learned potential PET-MAD, with D3's dispersion, relaxed 32 placings of 2 pairs of endings, and has a work of separation of 0.58 J/m² for this one", "MoS₂ ends, before relaxing and in one cell of its face, in S, Mo at 1.6 Å", "Sr₃SiO₅ ends, before relaxing and in one cell of its face, in Sr₂O₂, Sr₂ at 0.6 Å, O₄ at 1.2 Å, Sr₄Si₄O₄ at 2.4 Å (the cut goes through a plane of Sr₄O₄, and leaves it partly filled, with Sr₂O₂)"], "other_endings": ["in the same DFT with Sr₃SiO₅ ending in Sr, Sr₂O₂ at 0.6 Å, Sr at 1.3 Å, O₄ at 1.8 Å (the cut goes through a plane of Sr₂, and leaves it partly filled, with Sr), which ranks 0.06 J/m² behind: valence offset +0.46 eV, conduction offset +4.66 eV, dipole −1.33 eV and work of separation 0.35 J/m², with a bare ionisation energy of 3.95 eV for Sr₃SiO₅ and Sr–S nearest across (its joined cell's furthest atom, of Sr, moved 0.57 Å; less sure, for charge in r²SCAN's own bands and states deep in a bare slab's gap)", "another pair of endings ties with the first, in this ranking or in the potential's alone, so its values could have come first"], "bonding": "shortest distance across 2.83 Å (O–S, the film's atom first); contacts within 1.17 times their covalent radii and 0.7 Å of both atoms' shortest: Sr–S 8.6 per nm² at 3.11–3.49 Å", "structure": {"cell_A": [[-4.766, -8.256, 0.0], [9.533, -5.504, 0.0], [0.0, 0.0, 57.6]], "symbols": "S Mo S S Mo S S Mo S S Mo S S Mo S S Mo S S Mo S S Mo S S Mo S S Mo S S Mo S S Mo S S Mo S S Mo S S Mo S S Mo S S Mo S S Mo S S Mo S S Mo S S Mo S S Mo S S Mo S S Mo S S Mo S S Mo S S Mo S S Mo S S Mo S S Mo S S Mo S S Mo S S Mo S S Mo S S Mo S S Mo S S Mo S S Mo S S Mo S S Mo S S Mo S S Mo S S Mo S S Mo S S Mo S S Mo S S Mo S S Mo S Sr Sr O O Sr Sr O O O O O O O O Sr Sr Sr Sr Si Si Si Si O O O O O O O O Sr Sr Sr Sr Sr Sr O O O O Sr Sr O O O O O O O O Sr Sr Sr Sr Si Si Si Si O O O O O O O O Sr Sr Sr Sr Sr Sr O O O O Sr Sr O O O O O O O O Sr Sr Sr Sr Si Si Si Si O O O O O O O O Sr Sr Sr Sr Sr Sr O O O O Sr Sr O O O O O O O O Sr Sr Sr Sr Si Si Si Si O O O O O O O O Sr Sr Sr Sr O O", "substrate_atoms": 144, "positions_from_the_learned_potential_A": [[-0.0, -7.33, 7.16], [-0.0, -5.5, 8.72], [-0.0, -7.33, 10.27], [-1.59, -8.26, 13.31], [-1.59, -6.42, 14.86], [-1.59, -8.26, 16.42], [-1.59, -6.42, 19.51], [-0.0, -7.34, 21.06], [-1.59, -6.42, 22.62], [-0.01, -7.35, 25.63], [-0.0, -5.53, 27.2], [0.0, -7.35, 28.75], [-1.59, -4.58, 7.16], [7.94, -8.25, 8.72], [-1.59, -4.58, 10.27], [6.36, -11.01, 13.31], [6.36, -9.17, 14.86], [-3.18, -5.5, 16.42], [6.36, -9.17, 19.51], [-1.59, -4.59, 21.06], [6.36, -9.17, 22.62], [-1.59, -4.61, 25.64], [-1.59, -2.76, 27.19], [-1.59, -4.61, 28.74], [4.76, -10.08, 7.16], [4.76, -8.25, 8.72], [4.76, -10.08, 10.27], [3.18, -11.01, 13.31], [3.18, -9.17, 14.86], [3.18, -11.01, 16.42], [3.18, -9.17, 19.51], [4.77, -10.09, 21.06], [3.18, -9.17, 22.62], [4.77, -10.11, 25.64], [4.76, -8.27, 27.19], [4.77, -10.11, 28.73], [3.18, -7.33, 7.16], [3.18, -5.5, 8.72], [3.18, -7.33, 10.27], [1.59, -8.26, 13.31], [1.59, -6.42, 14.86], [1.59, -8.26, 16.42], [1.59, -6.42, 19.51], [3.18, -7.34, 21.06], [1.59, -6.42, 22.62], [3.16, -7.36, 25.63], [3.17, -5.52, 27.18], [3.15, -7.37, 28.72], [1.59, -4.58, 7.16], [1.59, -2.74, 8.72], [1.59, -4.58, 10.27], [0.0, -5.5, 13.31], [-0.0, -3.67, 14.86], [0.0, -5.5, 16.42], [0.0, -3.67, 19.51], [1.59, -4.59, 21.06], [0.0, -3.67, 22.62], [1.58, -4.59, 25.64], [1.59, -2.76, 27.2], [1.58, -4.6, 28.75], [-0.0, -1.83, 7.16], [4.76, -13.75, 8.72], [-0.0, -1.82, 10.27], [7.94, -8.26, 13.31], [7.94, -6.42, 14.86], [-1.59, -2.75, 16.42], [7.94, -6.42, 19.51], [-0.0, -1.83, 21.06], [7.94, -6.42, 22.62], [0.01, -1.83, 25.64], [4.77, -13.75, 27.19], [-0.01, -1.82, 28.74], [6.35, -7.33, 7.16], [6.35, -5.5, 8.72], [6.35, -7.33, 10.27], [4.77, -8.26, 13.31], [4.77, -6.42, 14.86], [4.77, -8.26, 16.42], [4.77, -6.42, 19.51], [6.36, -7.34, 21.06], [4.77, -6.42, 22.62], [6.35, -7.34, 25.63], [6.36, -5.5, 27.2], [6.34, -7.34, 28.73], [4.76, -4.58, 7.16], [-0.0, -11.0, 8.72], [4.76, -4.58, 10.27], [3.18, -5.5, 13.31], [3.18, -3.67, 14.86], [3.18, -5.5, 16.42], [3.18, -3.67, 19.51], [4.77, -4.59, 21.06], [3.18, -3.67, 22.62], [4.77, -4.58, 25.64], [4.77, -2.76, 27.21], [4.76, -4.6, 28.75], [-1.59, -10.08, 7.16], [-1.59, -8.25, 8.72], [-1.59, -10.08, 10.27], [1.59, -2.75, 13.31], [1.59, -0.92, 14.86], [1.59, -2.75, 16.42], [1.59, -0.92, 19.51], [3.18, -1.83, 21.06], [-3.18, -9.17, 22.62], [3.18, -1.84, 25.66], [-1.59, -8.26, 27.2], [-1.58, -10.09, 28.76], [-3.18, -7.33, 7.16], [6.35, -11.0, 8.72], [-3.18, -7.33, 10.27], [9.53, -5.5, 13.31], [4.77, -11.92, 14.86], [-4.77, -8.26, 16.42], [4.77, -11.92, 19.51], [-3.18, -7.34, 21.06], [4.77, -11.92, 22.62], [-3.17, -7.35, 25.64], [-3.18, -5.53, 27.19], [-3.18, -7.35, 28.75], [3.18, -12.83, 7.16], [3.18, -11.0, 8.72], [3.18, -12.83, 10.27], [6.36, -5.5, 13.31], [6.36, -3.67, 14.86], [6.36, -5.5, 16.42], [6.36, -3.67, 19.51], [7.94, -4.59, 21.06], [1.59, -11.92, 22.62], [7.94, -4.59, 25.64], [3.17, -11.03, 27.2], [7.95, -4.59, 28.76], [1.59, -10.08, 7.16], [1.59, -8.25, 8.72], [1.59, -10.08, 10.27], [4.77, -2.75, 13.31], [-0.0, -9.17, 14.86], [0.0, -11.01, 16.42], [0.0, -9.17, 19.51], [1.59, -10.09, 21.06], [0.0, -9.17, 22.62], [1.58, -10.11, 25.64], [1.57, -8.28, 27.18], [1.59, -10.1, 28.75], [5.05, -12.44, 50.23], [0.24, -9.67, 50.23], [-1.5, -8.09, 50.43], [2.82, -11.72, 50.44], [-0.92, -6.06, 49.87], [6.11, -4.97, 49.88], [3.26, -3.1, 49.47], [2.16, -8.36, 49.4], [5.63, -10.08, 49.48], [0.07, -0.99, 49.4], [1.0, -6.09, 48.31], [0.77, -11.35, 48.16], [-2.8, -6.53, 48.13], [7.06, -6.62, 48.3], [0.75, -3.65, 48.02], [4.82, -7.61, 48.02], [-2.36, -8.93, 48.2], [3.07, -10.53, 48.23], [6.4, -10.42, 48.1], [8.65, -6.25, 48.11], [3.97, -3.62, 48.11], [1.48, -7.65, 48.12], [4.17, -5.23, 47.94], [0.06, -8.42, 47.78], [3.84, -12.89, 47.78], [-1.63, -4.28, 47.92], [2.55, -7.86, 46.88], [3.1, -2.99, 46.87], [-0.15, -1.56, 46.88], [5.4, -9.96, 46.88], [6.37, -4.9, 46.32], [-0.82, -6.34, 46.32], [7.54, -8.38, 45.67], [5.14, -12.44, 45.68], [0.33, -9.77, 45.68], [2.79, -5.62, 45.67], [0.61, -4.37, 45.69], [2.53, -10.92, 45.68], [-2.29, -8.27, 45.67], [5.36, -7.13, 45.69], [1.55, -2.17, 45.05], [3.94, -9.05, 45.05], [0.57, -7.37, 44.52], [4.7, -4.23, 44.52], [7.94, -5.61, 44.52], [-2.23, -5.22, 44.52], [-1.08, -10.2, 43.49], [3.07, -7.09, 43.48], [-0.58, -2.39, 43.49], [4.81, -11.01, 43.49], [-1.7, -7.82, 43.25], [2.43, -11.65, 43.25], [0.04, -4.77, 43.25], [5.45, -6.45, 43.25], [8.71, -6.3, 43.24], [6.32, -10.42, 43.25], [1.56, -7.67, 43.25], [3.93, -3.54, 43.24], [1.8, -9.27, 43.0], [2.43, -4.13, 43.01], [6.07, -8.83, 43.0], [-4.09, -8.46, 43.01], [4.92, -3.84, 41.97], [0.79, -6.98, 41.97], [-2.45, -5.61, 41.98], [7.72, -5.99, 41.97], [3.94, -9.05, 41.45], [1.55, -2.17, 41.45], [5.17, -12.49, 40.81], [7.47, -8.35, 40.81], [2.7, -5.6, 40.81], [0.4, -9.74, 40.81], [-1.77, -8.51, 40.81], [4.87, -6.83, 40.81], [0.11, -4.08, 40.81], [3.0, -11.26, 40.81], [-0.83, -6.29, 40.18], [6.32, -4.92, 40.18], [2.96, -3.24, 39.65], [2.31, -8.36, 39.65], [5.56, -9.74, 39.65], [0.15, -1.09, 39.65], [1.3, -6.08, 38.62], [0.68, -11.22, 38.61], [-2.96, -6.52, 38.62], [7.19, -6.88, 38.62], [0.68, -3.7, 38.38], [4.81, -7.52, 38.38], [-2.34, -8.9, 38.38], [3.06, -10.58, 38.38], [6.32, -10.42, 38.37], [8.7, -6.29, 38.38], [3.94, -3.55, 38.38], [1.55, -7.67, 38.37], [4.18, -5.14, 38.13], [0.04, -8.26, 38.14], [3.69, -12.95, 38.13], [-1.7, -4.33, 38.14], [2.53, -7.97, 37.1], [3.17, -2.86, 37.1], [-0.07, -1.48, 37.1], [5.34, -10.12, 37.1], [6.35, -4.92, 36.57], [-0.79, -6.31, 36.55], [7.49, -8.44, 35.93], [5.12, -12.46, 35.91], [0.31, -9.74, 35.9], [2.8, -5.55, 35.93], [0.59, -4.42, 35.97], [2.51, -10.98, 35.95], [-2.23, -8.24, 35.95], [5.4, -7.08, 35.99], [1.52, -2.2, 35.26], [3.93, -9.01, 35.27], [0.55, -7.46, 34.71], [4.74, -4.06, 34.83], [8.03, -5.52, 34.77], [-2.36, -5.43, 34.83], [-1.04, -10.11, 33.66], [3.07, -6.93, 33.9], [-0.73, -2.45, 33.9], [4.74, -11.08, 33.65], [-1.7, -7.73, 33.56], [2.36, -11.71, 33.55], [0.05, -4.81, 33.34], [5.5, -6.42, 33.47], [8.76, -6.35, 33.54], [6.25, -10.46, 33.55], [1.66, -7.68, 33.5], [3.93, -3.47, 33.52], [2.11, -9.25, 33.34], [2.38, -3.99, 33.4], [5.94, -8.85, 33.54], [-3.95, -8.73, 33.36], [4.77, -4.04, 32.26], [1.03, -6.96, 32.2], [-2.41, -5.33, 32.25], [7.81, -6.09, 32.26], [3.97, -9.28, 31.68], [1.71, -2.07, 31.64], [7.51, -8.4, 31.41], [2.99, -5.65, 31.39], [4.74, -7.26, 31.33], [0.22, -3.63, 31.26]], "relaxed_positions_A": [[-0.0, -7.33, 7.16], [-0.0, -5.5, 8.72], [-0.0, -7.33, 10.27], [-1.59, -8.26, 13.31], [-1.59, -6.42, 14.86], [-1.59, -8.26, 16.42], [-1.59, -6.42, 19.51], [0.0, -7.34, 21.06], [-1.59, -6.42, 22.62], [-0.02, -7.34, 25.68], [-0.0, -5.51, 27.25], [-0.0, -7.35, 28.8], [-1.59, -4.58, 7.16], [7.94, -8.25, 8.72], [-1.59, -4.58, 10.27], [6.36, -11.01, 13.31], [6.36, -9.17, 14.86], [-3.18, -5.5, 16.42], [6.36, -9.17, 19.51], [-1.59, -4.59, 21.06], [6.36, -9.17, 22.62], [-1.59, -4.6, 25.69], [-1.6, -2.76, 27.23], [-1.59, -4.6, 28.8], [4.76, -10.08, 7.16], [4.76, -8.25, 8.72], [4.76, -10.08, 10.27], [3.18, -11.01, 13.31], [3.18, -9.17, 14.86], [3.18, -11.01, 16.42], [3.18, -9.17, 19.51], [4.77, -10.09, 21.06], [3.18, -9.17, 22.62], [4.76, -10.1, 25.69], [4.76, -8.26, 27.23], [4.76, -10.1, 28.78], [3.18, -7.33, 7.16], [3.18, -5.5, 8.72], [3.18, -7.33, 10.27], [1.59, -8.26, 13.31], [1.59, -6.42, 14.86], [1.59, -8.26, 16.42], [1.59, -6.42, 19.51], [3.18, -7.34, 21.06], [1.59, -6.42, 22.62], [3.16, -7.35, 25.67], [3.16, -5.51, 27.23], [3.16, -7.37, 28.77], [1.59, -4.58, 7.16], [1.59, -2.74, 8.72], [1.59, -4.58, 10.27], [0.0, -5.5, 13.31], [0.0, -3.67, 14.86], [0.0, -5.5, 16.42], [0.0, -3.67, 19.51], [1.59, -4.59, 21.06], [0.0, -3.67, 22.62], [1.57, -4.59, 25.69], [1.57, -2.76, 27.25], [1.56, -4.59, 28.81], [-0.0, -1.83, 7.16], [4.76, -13.75, 8.72], [-0.0, -1.82, 10.27], [7.94, -8.26, 13.31], [7.94, -6.42, 14.86], [-1.59, -2.75, 16.42], [7.94, -6.42, 19.51], [0.0, -1.83, 21.06], [7.94, -6.42, 22.62], [-0.01, -1.84, 25.69], [4.76, -13.76, 27.23], [-0.01, -1.83, 28.8], [6.35, -7.33, 7.16], [6.35, -5.5, 8.72], [6.35, -7.33, 10.27], [4.77, -8.26, 13.31], [4.77, -6.42, 14.86], [4.77, -8.26, 16.42], [4.77, -6.42, 19.51], [6.36, -7.34, 21.06], [4.77, -6.42, 22.62], [6.35, -7.34, 25.68], [6.35, -5.51, 27.24], [6.32, -7.34, 28.78], [4.76, -4.58, 7.16], [-0.0, -11.0, 8.72], [4.76, -4.58, 10.27], [3.18, -5.5, 13.31], [3.18, -3.67, 14.86], [3.18, -5.5, 16.42], [3.18, -3.67, 19.51], [4.77, -4.59, 21.06], [3.18, -3.67, 22.62], [4.76, -4.59, 25.69], [4.76, -2.77, 27.25], [4.76, -4.61, 28.8], [-1.59, -10.08, 7.16], [-1.59, -8.25, 8.72], [-1.59, -10.08, 10.27], [1.59, -2.75, 13.31], [1.59, -0.92, 14.86], [1.59, -2.75, 16.42], [1.59, -0.92, 19.51], [3.18, -1.83, 21.06], [-3.18, -9.17, 22.62], [3.17, -1.85, 25.7], [-1.6, -8.26, 27.25], [-1.6, -10.1, 28.81], [-3.18, -7.33, 7.16], [6.35, -11.0, 8.72], [-3.18, -7.33, 10.27], [9.53, -5.5, 13.31], [4.77, -11.92, 14.86], [-4.77, -8.26, 16.42], [4.77, -11.92, 19.51], [-3.18, -7.34, 21.06], [4.77, -11.92, 22.62], [-3.18, -7.35, 25.69], [-3.18, -5.52, 27.24], [-3.19, -7.35, 28.8], [3.18, -12.83, 7.16], [3.18, -11.0, 8.72], [3.18, -12.83, 10.27], [6.36, -5.5, 13.31], [6.36, -3.67, 14.86], [6.36, -5.5, 16.42], [6.36, -3.67, 19.51], [7.94, -4.59, 21.06], [1.59, -11.92, 22.62], [7.93, -4.59, 25.68], [3.16, -11.02, 27.24], [7.94, -4.6, 28.8], [1.59, -10.08, 7.16], [1.59, -8.25, 8.72], [1.59, -10.08, 10.27], [4.77, -2.75, 13.31], [0.0, -9.17, 14.86], [0.0, -11.01, 16.42], [0.0, -9.17, 19.51], [1.59, -10.09, 21.06], [0.0, -9.17, 22.62], [1.57, -10.11, 25.69], [1.57, -8.27, 27.22], [1.58, -10.09, 28.8], [5.06, -12.43, 50.21], [0.24, -9.67, 50.21], [-1.49, -8.08, 50.4], [2.82, -11.72, 50.41], [-0.91, -6.06, 49.85], [6.12, -4.96, 49.85], [3.27, -3.09, 49.44], [2.17, -8.36, 49.38], [5.64, -10.07, 49.46], [0.08, -0.99, 49.37], [1.01, -6.09, 48.29], [0.78, -11.35, 48.14], [-2.8, -6.52, 48.1], [7.07, -6.62, 48.28], [0.76, -3.65, 48.0], [4.82, -7.6, 48.0], [-2.36, -8.93, 48.18], [3.08, -10.53, 48.21], [6.41, -10.41, 48.08], [8.66, -6.24, 48.09], [3.98, -3.61, 48.09], [1.49, -7.65, 48.09], [4.18, -5.23, 47.92], [0.07, -8.42, 47.76], [3.85, -12.89, 47.75], [-1.62, -4.27, 47.9], [2.56, -7.86, 46.86], [3.1, -2.99, 46.85], [-0.15, -1.56, 46.85], [5.41, -9.96, 46.86], [6.37, -4.89, 46.3], [-0.82, -6.34, 46.3], [7.55, -8.38, 45.65], [5.15, -12.44, 45.66], [0.34, -9.77, 45.66], [2.8, -5.62, 45.65], [0.62, -4.37, 45.66], [2.54, -10.92, 45.65], [-2.28, -8.27, 45.65], [5.37, -7.12, 45.67], [1.56, -2.16, 45.02], [3.95, -9.05, 45.03], [0.58, -7.37, 44.5], [4.71, -4.23, 44.5], [7.95, -5.61, 44.5], [-2.22, -5.22, 44.5], [-1.08, -10.2, 43.47], [3.07, -7.09, 43.46], [-0.57, -2.39, 43.46], [4.82, -11.01, 43.46], [-1.69, -7.82, 43.22], [2.44, -11.64, 43.22], [0.05, -4.77, 43.22], [5.46, -6.45, 43.23], [8.71, -6.29, 43.22], [6.33, -10.42, 43.23], [1.56, -7.67, 43.23], [3.94, -3.54, 43.22], [1.81, -9.27, 42.98], [2.43, -4.13, 42.99], [6.08, -8.82, 42.98], [-4.08, -8.46, 42.99], [4.93, -3.84, 41.95], [0.8, -6.98, 41.95], [-2.44, -5.6, 41.95], [7.73, -5.99, 41.95], [3.95, -9.04, 41.43], [1.56, -2.17, 41.42], [5.18, -12.49, 40.79], [7.48, -8.35, 40.79], [2.71, -5.6, 40.79], [0.41, -9.74, 40.78], [-1.76, -8.51, 40.79], [4.88, -6.83, 40.79], [0.12, -4.08, 40.79], [3.01, -11.26, 40.79], [-0.82, -6.29, 40.15], [6.33, -4.92, 40.16], [2.97, -3.24, 39.63], [2.32, -8.36, 39.63], [5.57, -9.73, 39.63], [0.16, -1.09, 39.63], [1.31, -6.07, 38.59], [0.69, -11.22, 38.59], [-2.96, -6.51, 38.59], [7.2, -6.88, 38.59], [0.69, -3.69, 38.35], [4.82, -7.52, 38.35], [-2.33, -8.89, 38.35], [3.07, -10.57, 38.36], [6.33, -10.42, 38.35], [8.71, -6.29, 38.36], [3.95, -3.54, 38.36], [1.56, -7.67, 38.35], [4.19, -5.14, 38.11], [0.05, -8.26, 38.12], [3.7, -12.95, 38.11], [-1.69, -4.33, 38.12], [2.54, -7.97, 37.08], [3.18, -2.85, 37.08], [-0.06, -1.48, 37.08], [5.34, -10.12, 37.08], [6.34, -4.92, 36.59], [-0.79, -6.3, 36.56], [7.52, -8.42, 35.92], [5.12, -12.47, 35.93], [0.32, -9.73, 35.92], [2.8, -5.57, 35.93], [0.59, -4.41, 35.9], [2.51, -10.99, 35.91], [-2.21, -8.23, 35.91], [5.41, -7.07, 35.94], [1.53, -2.2, 35.28], [3.94, -9.01, 35.29], [0.58, -7.44, 34.7], [4.74, -4.07, 34.8], [8.02, -5.55, 34.75], [-2.33, -5.41, 34.79], [-1.05, -10.1, 33.61], [3.1, -6.95, 33.81], [-0.69, -2.45, 33.8], [4.74, -11.07, 33.64], [-1.7, -7.72, 33.58], [2.35, -11.71, 33.58], [0.05, -4.83, 33.36], [5.53, -6.41, 33.49], [8.77, -6.33, 33.5], [6.26, -10.45, 33.53], [1.66, -7.69, 33.47], [3.93, -3.46, 33.49], [2.09, -9.27, 33.32], [2.38, -4.0, 33.36], [5.95, -8.84, 33.52], [-3.94, -8.68, 33.35], [4.76, -4.04, 32.22], [1.02, -6.98, 32.16], [-2.41, -5.31, 32.21], [7.83, -6.06, 32.22], [4.0, -9.28, 31.77], [1.72, -2.08, 31.72], [7.52, -8.38, 31.46], [3.0, -5.67, 31.43], [4.82, -7.27, 31.24], [0.26, -3.66, 31.14]], "largest_force_eV_per_A": 0.022}, "notes_on_the_results": {"warnings": ["Sr₃SiO₅'s bare levels, and so the dipole, are those of its partly filled plane, and may be far from a real surface's. So may the line-up, where the crystals hardly bond."]}, "run_times": ["structure search with the learned potential PET-MAD and D3 (288 atoms): 795 s on 16 vCPUs (AMD EPYC).", "r²SCAN+rVV10 potentials and edges of a bulk crystal in our DFT code, 2 runs (3 to 36 atoms): 9 to 10 s each on 16 vCPUs (AMD EPYC).", "HSE06 band edges of a bulk crystal in our DFT code (3 atoms): 17 s on 16 vCPUs (AMD EPYC).", "HSE06 band edges of a bulk crystal in our DFT code (36 atoms): 8 s on 60 vCPUs (AMD EPYC).", "r²SCAN+rVV10 relaxation of a slab in our DFT code, 5 runs (144 to 288 atoms): 142 to 2,373 s each on 16 vCPUs (AMD EPYC, Intel Xeon).", "r²SCAN+rVV10 single point of a slab in our DFT code, 5 runs (144 to 288 atoms): 39 to 927 s each on 16 vCPUs (AMD EPYC, Intel Xeon)."]}